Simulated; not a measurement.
{"reaction": "Ru(CH2CHCHCH2)(PhEt) + O → Ru(cyclo[C(CHCH3)CHCHCHCHCH])(CH2CHCHCH2) + OH", "what": "Abstraction in the gas: O takes H from C.", "abbreviations": {"PhEt": "ethylbenzene, C8H10", "CH2CHCHCH2": "butadiene"}, "about": "One reaction of two uncharged molecules in the gas. The first is a precursor for atomic layer or chemical vapour deposition, a fragment of one or the product of its earlier exchanges, and the other a co-reactant, etchant, by-product or radical that it may meet. Such reactions run where doses overlap, and are only analogues of those on a surface. The reaction was listed by rule, so the same pair may react faster in another way, and its molecules may never have been made. Each is taken as a monomer, though some, such as BH3 and many of Al's, dimerise. Formulas show which atoms are joined, and no multiple bonds.", "method": {"program": "PySCF 2.15.1, in Gaussian basis sets with density fitting. Elements beyond Kr have scalar-relativistic core potentials, and lighter ones no relativity.", "search": "The learned potential OrbMol-v2 searched each molecule's shapes, conformers and spins. It sought the path from random guesses with the bonds half made, and by drawing the free molecules together, and followed each saddle down on both sides. Isomers of one complex are taken to interconvert freely.", "structures": "The lowest few forms of each molecule and the lowest path's saddles were relaxed in ωB97X-D3(BJ), in def2-TZVP with def2-SVP on C and H. So were that path's intermediates, and the reactants' complex and the deepest one where the potential binds them by over 34 kJ/mol, in one whole spin. That functional also gave the harmonic vibrations (by finite differences), the dipoles, the Mayer bond orders and the Hirshfeld charges, whose free atoms are spherical, spin-restricted Hartree–Fock ones. A structure that is marked as repeated is ωB97X-V's instead, as are its vibrations.", "energies": "Single points on those structures in def2-TZVPD, with no counterpoise correction. ωB97M-V is the main method, and each molecule has the spin that is lowest in it. Open shells are unrestricted, and so is a singlet saddle, pair's complex or molecule with a partly filled d shell, where ωB97X-D3(BJ) finds that lower. Those states were tested for stability only in that functional, from which the others start. The d⁰ molecules of Cr, Ru and Os were tested too, unless a doubt says otherwise, but are taken as open shells only where all four functionals prefer that by 8 kJ/mol or more, since exact exchange favours it. Other singlet molecules are restricted and untested. r²SCAN has no exact exchange, and usually puts barriers too low. Spin–orbit coupling is left out, but for the levels of free O, OH and halogen atoms, which are from separate first-order PBE0 runs in our DFT code.", "thermal_terms": "Ideal gases at 1 bar, of rigid rotors with unscaled harmonic vibrations, each in one conformer. The entropy of modes under about 100 cm⁻¹ is damped by Grimme's formula. All the methods share these terms.", "rates": "Transition-state theory from the free reactants over each saddle, with Eckart's tunnelling. That is in series with their meeting, as hard spheres 5 Å across, and with the products' parting, by detailed balance with such a meeting (or for a single product, with its falling apart at kT/h). They're forward rates, in the limit of high pressure, with any complex in a steady state. An error of 10 kJ/mol changes one eightfold at 300 °C. The shared entropies' error can be tenfold too, and isn't in the spread."}, "known_errors": ["Against measurements on small molecules, ωB97M-V missed three of our five marks. Its reaction enthalpies are off by 7 kJ/mol on average (8%) in 27 cases with no transition metal, which passed, and by 20 (24%) in 14 with one, which missed. Its 16 rates of abstraction are off threefold on average, which passed. Its 12 other rates are off twentyfold, and their changes between like cases by 106%, which missed. The worst are its only two of transition metals: Ti(NMe2)4 with NH3 is ten million times too slow, for no known reason, and Fe(CO)4 with H2, which changes spin, 20,000 times too fast. Its 20 activation energies are off by 7 kJ/mol (42%), which missed. In that order CCSD(T), which lacks that Ti case, is off by 6%, 16%, elevenfold, eightfold and 21%. Four more cases have no calculated rate. Nearly all the rates are of silanes and germanes, and none is of Mo, W, Ru, Rh or Ir, nor of an exchange between centres, a silylation, an addition to an oxo or a transfer of O.", "In 47 random cases with a rate, most of them small, a separate search from other random starts gave one over ten times higher in 1 (2%), by 300,000 times, and over ten times lower in 2.", "DFT refines only the potential's lowest saddle for a stage, unless that fails. "], "molecules": {"Ru(CH2CHCHCH2)(PhEt)": {"spin": "singlet", "reacting_bonds": ["C–H 1.10 Å, order 0.94"], "charges_e": ["Ru +0.32", "C -0.07"], "dipole_D": 2.41, "symmetry_number": 1}, "O": {"spin": "triplet", "dipole_D": 0.0, "symmetry_number": 1}, "Ru(cyclo[C(CHCH3)CHCHCHCHCH])(CH2CHCHCH2)": {"spin": "doublet", "charges_e": ["Ru +0.33"], "dipole_D": 1.99, "symmetry_number": 1}, "OH": {"spin": "doublet", "reacting_bonds": ["O–H 0.98 Å, order 0.99"], "charges_e": ["O -0.17"], "dipole_D": 1.75, "symmetry_number": 1}}, "reaction_enthalpy_at_298_K_kJ_mol": {"ωB97M-V": -52.3, "PW6B95-D3(BJ)": -62.2, "PBE0-D3(BJ)": -64.9, "r²SCAN-D4": -85.5, "range": "33.2 kJ/mol, 50% of their mean size", "signs": "agree"}, "of_which_zero_point_kJ_mol": -14.9, "reaction_entropy_at_298_K_J_mol_K": 28.7, "ωB97M-V_reaction_free_energy_at_1_bar_kJ_mol": {"100 °C": -63.3, "200 °C": -66.6, "300 °C": -70.2, "400 °C": -73.8}, "paths": [{"whole_spin": "triplet", "tries": 244, "path": "The lowest found. A lower one may exist.", "stages": [{"repeated": "So it was repeated in ωB97X-V, which gave any structure and vibrations here. ", "saddle_between": "the reactants' complex and the products' complex, by descents on the potential, whose saddle is like this one", "imaginary_mode_cm-1": "2117i", "enthalpy_over_the_free_reactants_at_298_K_kJ_mol": {"ωB97M-V": -107.7, "PW6B95-D3(BJ)": -126.9, "PBE0-D3(BJ)": -139.3, "r²SCAN-D4": -185.6, "range": "77.9 kJ/mol, 56% of their mean size", "signs": "agree"}, "of_which_zero_point_kJ_mol": -16.1, "entropy_at_298_K_J_mol_K": -108.3, "parting": ["C–H 1.33 Å, order 0.50"], "forming": ["O–H 1.18 Å, order 0.50"], "other_bonds_between_the_two": ["Ru–O 1.88 Å, order 0.93"], "charge_on_the_first_reactants_atoms_e": 0.38, "spin_on_them": 1.56, "structure_Å": "Ru 0.00 0.00 0.00; C 0.06 0.69 2.00; H 0.24 0.00 2.84; H 0.72 1.56 2.00; C -1.28 0.80 1.53; H -2.09 0.20 1.96; C -1.50 1.44 0.27; H -2.48 1.31 -0.21; C -0.38 1.99 -0.44; H -0.55 2.28 -1.48; H 0.35 2.62 0.08; C -0.18 -3.09 -3.06; H 0.58 -3.10 -3.85; H -0.90 -2.30 -3.31; H -0.71 -4.06 -3.10; C 0.46 -2.85 -1.71; H 0.93 -1.60 -1.75; H 1.38 -3.42 -1.54; C -0.39 -2.77 -0.50; C -1.80 -2.69 -0.56; H -2.30 -2.71 -1.53; C -2.57 -2.66 0.60; H -3.66 -2.63 0.53; C -1.95 -2.67 1.86; H -2.56 -2.66 2.77; C -0.56 -2.69 1.94; H -0.06 -2.69 2.91; C 0.21 -2.73 0.77; H 1.31 -2.79 0.85; O 1.00 -0.45 -1.53"}], "lowest_complexes_found": [{"what": "the products' complex", "enthalpy_over_the_free_reactants_at_298_K_kJ_mol": {"ωB97M-V": -248.9, "PW6B95-D3(BJ)": -250.0, "PBE0-D3(BJ)": -253.9, "r²SCAN-D4": -290.7, "range": "41.8 kJ/mol, 16% of their mean size", "signs": "agree"}, "entropy_at_298_K_J_mol_K": -105.6, "parting": ["C–H 2.99 Å, order 0.00"], "forming": ["O–H 0.96 Å, order 0.96"], "other_bonds_between_the_two": ["Ru–O 1.93 Å, order 0.85"], "charge_on_the_first_reactants_atoms_e": 0.42, "spin_on_them": 1.79}, {"what": "the reactants' complex", "enthalpy_over_the_free_reactants_at_298_K_kJ_mol": {"ωB97M-V": -194.9, "PW6B95-D3(BJ)": -205.8, "PBE0-D3(BJ)": -211.0, "r²SCAN-D4": -252.4, "range": "57.5 kJ/mol, 27% of their mean size", "signs": "agree"}, "entropy_at_298_K_J_mol_K": -94.6, "parting": ["C–H 1.10 Å, order 0.94"], "forming": ["O–H 2.62 Å, order 0.00"], "other_bonds_between_the_two": ["Ru–O 1.72 Å, order 1.63"], "charge_on_the_first_reactants_atoms_e": 0.41, "spin_on_them": 1.5}]}], "rates": {"°C": [100, 200, 300, 400], "log10_rate_constant_cm3_per_molecule_and_s": {"ωB97M-V": [-9.2, -9.2, -9.2, -9.1], "PW6B95-D3(BJ)": [-9.2, -9.2, -9.2, -9.1], "PBE0-D3(BJ)": [-9.2, -9.2, -9.2, -9.1], "r²SCAN-D4": [-9.2, -9.2, -9.2, -9.1], "range": [0.0, 0.0, 0.0, 0.0]}, "ωB97M-V_log10_chance_per_collision": [0.0, 0.0, 0.0, 0.0], "ωB97M-V_limited_at_300_°C_by": "the reactants' meeting, so this is only a ceiling, and the need to line up can make the real rate far lower", "ωB97M-V_tunnelling_factor_at_the_highest_saddle": [1.0, 1.0, 1.0, 1.0]}, "doubts": ["Some of these results are doubtful; see the notes after them."], "notes_on_the_results": {"doubts": ["Its highest saddle lies below the free reactants in electronic energy, where transition-state theory overstates the rate. No barrier was sought on the way into the complex before it.", "At 100 °C and 1 bar a complex's free energy in ωB97M-V is 146 kJ/mol under both the free reactants' and the products'. So once collisions have cooled it the pair can be held there, and the products may come far more slowly than this rate, which counts only free reactants."]}, "run_times": ["search over shapes, conformers and spins, with the learned potential OrbMol-v2, 2 runs (28 to 29 atoms): 125 to 184 s each on 16 vCPUs (AMD EPYC, Intel Xeon).", "ωB97X-D3(BJ) relaxations and vibrations, and single points in four functionals, in PySCF, 2 runs (28 to 29 atoms): 4,377 to 9,138 s each on 8 vCPUs (AMD EPYC).", "ωB97X-D3(BJ) relaxations and vibrations, and single points in four functionals, in PySCF, 2 runs (1 to 2 atoms): 5 to 7 s each on 4 vCPUs (AMD EPYC).", "search over shapes, conformers and spins, with the learned potential OrbMol-v2 (2 atoms): 9 s on 4 vCPUs (Intel Xeon).", "search for a reaction's path, with the learned potential OrbMol-v2, 2 runs (30 atoms): 1,464 to 2,091 s each on 16 vCPUs (AMD EPYC, Intel Xeon).", "ωB97X-D3(BJ) saddle search and vibrations, and single points in four functionals, in PySCF (30 atoms): 5,511 s on 16 vCPUs (AMD EPYC).", "ωB97X-V saddle search and vibrations, and single points in four functionals, in PySCF (30 atoms): 7,266 s on 32 vCPUs (AMD EPYC).", "ωB97X-D3(BJ) relaxation of a complex, its vibrations, and single points in four functionals, in PySCF, 2 runs (30 atoms): 5,277 to 5,569 s each on 16 vCPUs (AMD EPYC, Intel Xeon)."]}